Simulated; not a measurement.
{"material": "Pmn2₁ Ag₃PSe₄(010) on I4/mmm Nd₂O₂Te(101)", "family": "junctions of semiconductors and insulators", "design": {"substrate": "Nd2O2Te", "film": "Ag3PSe4", "fit": 1}, "method": "One abrupt interface between two stoichiometric slabs in vacuum, at 0 K, with the film strained to the substrate. Indices are on the axes of each space group's standard setting. Each crystal was relaxed beforehand in r²SCAN+rVV10 in VASP. The learned potential PET-MAD ranked its faces and endings, and with D3 chose the arrangement, and but for magnetic metals and some other magnets set the film's thinning and inner displacements and each slab's far face, which DFT holds as they are. r²SCAN+rVV10 in our DFT code (PAW, 480 eV, dipole correction) relaxed up to 6 Å on each side of the interface, and the same atoms of each slab alone, for up to three pairs of endings. The values are those of the pair with the highest work of separation less the cost of its two cuts, which is the potential's less what the bare slabs gain in DFT. Band edges are those of the unstrained bulk crystals in HSE06, plus any spin–orbit shift from r²SCAN in VASP, lined up by the atoms' potentials in each slab's middle, and followed to the interface along any field there.", "check_against_measurements": {"summary": "The valence offsets were compared with published measurements on 103 pairs, whatever face was measured, and the conduction offsets on 40, many of them derived from measured gaps. They were 0.91 and 0.93 eV off (root mean square). Half of the valence offsets were within 0.38 eV, but 19 missed by over 1 eV, and the worst by 3.9 eV. Sorted afterwards, those with a face that is said to be made neutral by a partly filled plane, or with a warning of a field, did no better than predicting no change, and those with a gap of over 6 eV were about 1.2 eV off. The work and the dipole are unchecked. About a fifth of the library was added after this comparison: most of its magnets, ordered alloys and semimetals, every crystal of over 24 atoms, and those with Pr, Nd or a noble gas.", "properties": {"valence offset": {"bar": "missed, with a mean error in a change of 0.92 eV, against a bar of 0.35 and 1.76 for predicting no change", "least_change_taken_as_resolved": "0.95 eV"}, "conduction offset": {"bar": "missed, with a mean error in a change of 0.70 eV, against a bar of 0.35 and 1.42 for predicting no change", "least_change_taken_as_resolved": "0.95 eV"}}}, "warnings": ["The 4f electrons of Nd are held in the core, as for a trivalent atom, by pslibrary's PAW files with an added f projector that was set by agreement with VASP.", "In real Nd₂O₂Te, 4f levels can lie inside this gap, which may then be narrower, and neither code has them.", "Nothing tests how far the two crystals would react in time, or whether this interface could be grown. Other faces, endings or oxygen contents can give very different values."], "caution": "Some of these results are doubtful; see the notes after them.", "substrate": {"formula": "Nd2O2Te", "space_group": "I4/mmm", "lattice_lengths_A": [4.046, 4.046, 12.863], "face": "(101)", "cells_in_the_ending": 1, "outer_planes_before_relaxing": "Nd, O at 0.3 Å, Te at 1.3 Å, O at 2.3 Å", "on_the_relaxed_bare_face": "each element's outermost atom lies at a depth of 0.0 Å for Nd, 0.0 Å for O and 1.1 Å for Te", "hse06_gap_eV": 2.17, "r2scan_rvv10_gap_without_spin_orbit_coupling_eV": 1.97, "spin_orbit_coupling_included": true, "bare_ionisation_energy_eV": 3.17, "bare_electron_affinity_eV": 1.0}, "film": {"formula": "Ag3PSe4", "space_group": "Pmn2_1", "lattice_lengths_A": [7.972, 7.166, 6.817], "face": "(010)", "cells_in_the_ending": 1, "outer_planes_before_relaxing": "Se₂, Ag₂ at 0.3 Å, PSe at 1.1 Å, Ag at 1.4 Å", "on_the_relaxed_bare_face": "each element's outermost atom lies at a depth of 0.0 Å for Se, 1.1 Å for Ag and 1.2 Å for P", "note": "The lattice lengths are the unstrained crystal's, and the bare levels the strained film's.", "hse06_gap_eV": 1.33, "r2scan_rvv10_gap_without_spin_orbit_coupling_eV": 0.7, "spin_orbit_coupling_included": true, "bare_ionisation_energy_eV": 5.77, "bare_electron_affinity_eV": 4.44}, "fit": "2 cells of Ag₃PSe₄(010) on 4 of Nd₂O₂Te(101), with [100] along [010], in 109.1 Å² and 228 atoms; the film is strained by +1.5% and −1.1% in the plane and −0.1% along its normal", "values": {"valence_offset_eV": -0.64, "conduction_offset_eV": -1.48, "work_of_separation_J_per_m2": 0.77, "shortest_distance_across_A": 2.25, "interface_dipole_eV": 1.96, "alignment": "staggered (type II), with the lower conduction edge in Ag₃PSe₄ and the higher valence edge in Nd₂O₂Te"}, "standard_errors": {}, "definitions": {"valence_offset_eV": "The film's valence edge less the substrate's.", "conduction_offset_eV": "The film's conduction edge less the substrate's.", "work_of_separation_J_per_m2": "The energy to part the interface into two relaxed slabs, with the film still strained.", "shortest_distance_across_A": "The shortest distance between an atom of the substrate and one of the film.", "interface_dipole_eV": "How far joining raises the film's levels against the substrate's, from where a common vacuum level puts them."}, "search": ["the learned potential PET-MAD, with D3's dispersion, relaxed 32 placings, and has a work of separation of 0.64 J/m² for this one", "Nd₂O₂Te ends, before relaxing and in one cell of its face, in Nd, O at 0.3 Å, Te at 1.3 Å, O at 2.3 Å", "Ag₃PSe₄ ends, before relaxing and in one cell of its face, in Se₂, Ag₂ at 0.3 Å, PSe at 1.1 Å, Ag at 1.4 Å", "the potential has no spin, and was given La in place of Nd"], "other_endings": [], "bonding": "shortest distance across 2.25 Å (Ag–O, the film's atom first); contacts within 1.17 times their covalent radii and 0.7 Å of both atoms' shortest: Ag–O 1.8 per nm² at 2.25–2.26 Å, Ag–Te 2.7 per nm² at 2.91–2.95 Å, Se–Nd 5.5 per nm² at 3.14–3.24 Å, Ag–Nd 1.8 per nm² at 3.76 Å", "structure": {"cell_A": [[-8.091, 0.0, 0.0], [0.0, -13.484, 0.0], [0.0, 0.0, 60.48]], "symbols": "Nd O Te O Nd Nd O Te O Nd Nd O Te O Nd Nd O Te O Nd Nd O Te O Nd Nd O Te O Nd Nd O Te O Nd Nd O Te O Nd Nd O Te O Nd Nd O Te O Nd Nd O Te O Nd Nd O Te O Nd Nd O Te O Nd Nd O Te O Nd Nd O Te O Nd Nd O Te O Nd Nd O Te O Nd Nd O Te O Nd Nd O Te O Nd Nd O Te O Nd Se Se Ag Ag Se P Ag Se Se Ag P Se Ag Ag Se Se Se Se Ag Ag Se P Ag Se Se Ag P Se Ag Ag Se Se Se Se Ag Ag Se P Ag Se Se Ag P Se Ag Ag Se Se Se Se Ag Ag Se P Ag Se Se Ag P Se Ag Ag Se Se Se Se Ag Ag Se P Ag Se Se Ag P Se Ag Ag Se Se Se Se Ag Ag Se P Ag Se Se Ag P Se Ag Ag Se Se Se Se Ag Ag Se P Ag Se Se Ag P Se Ag Ag Se Se Se Se Ag Ag Se P Ag Se Se Ag P Se Ag Ag Se Se", "substrate_atoms": 100, "positions_from_the_learned_potential_A": [[-6.07, -6.32, 6.94], [-4.05, -5.31, 7.07], [-6.07, -2.01, 8.02], [-6.07, -5.63, 9.06], [-4.05, -4.45, 9.33], [-4.05, -0.62, 10.7], [-4.05, -6.17, 11.01], [-6.07, -3.1, 12.03], [-4.05, -0.03, 12.99], [-4.05, -5.66, 13.34], [-4.05, -1.75, 14.57], [-6.07, -0.64, 14.92], [-6.07, -4.31, 15.88], [-4.05, -1.25, 16.85], [-6.07, -0.14, 17.2], [-4.05, -2.97, 18.43], [-6.07, -1.85, 18.78], [-6.07, -5.53, 19.74], [-4.05, -2.48, 20.76], [-6.07, -1.29, 21.1], [-4.06, -4.14, 22.52], [-6.1, -2.98, 22.78], [-6.16, -6.65, 23.7], [-4.06, -3.28, 24.71], [-6.05, -2.26, 24.97], [-2.02, -6.32, 6.94], [-8.09, -5.31, 7.07], [-2.02, -2.01, 8.02], [-2.02, -5.63, 9.06], [-8.09, -4.45, 9.33], [-0.0, -0.62, 10.7], [-8.09, -6.17, 11.01], [-2.02, -3.1, 12.03], [0.0, -0.03, 12.99], [-0.0, -5.66, 13.34], [-8.09, -1.75, 14.57], [-2.02, -0.64, 14.92], [-2.02, -4.31, 15.88], [0.0, -1.25, 16.85], [-2.02, -0.14, 17.2], [-8.09, -2.97, 18.43], [-2.02, -1.85, 18.78], [-2.02, -5.53, 19.74], [-0.0, -2.48, 20.77], [-2.02, -1.29, 21.09], [-0.02, -4.14, 22.51], [-2.01, -2.97, 22.76], [-2.06, -6.65, 23.56], [-0.03, -3.34, 24.88], [-2.08, -2.19, 24.95], [-4.05, -13.06, 6.94], [-2.02, -12.05, 7.07], [-4.05, -8.75, 8.02], [-4.04, -12.37, 9.06], [-2.02, -11.19, 9.33], [-2.02, -7.36, 10.7], [-2.02, -12.92, 11.01], [-4.05, -9.84, 12.03], [-2.02, -6.77, 12.99], [-2.02, -12.41, 13.34], [-2.02, -8.49, 14.57], [-4.05, -7.38, 14.92], [-4.05, -11.06, 15.88], [-2.02, -7.99, 16.85], [-4.05, -6.88, 17.2], [-2.02, -9.71, 18.43], [-4.05, -8.6, 18.78], [-4.05, -12.27, 19.74], [-2.02, -9.21, 20.76], [-4.04, -8.02, 21.09], [-2.01, -10.88, 22.5], [-4.06, -9.71, 22.75], [-4.02, -13.39, 23.54], [-2.01, -10.04, 24.69], [-4.0, -8.96, 24.95], [-8.09, -13.06, 6.94], [-6.07, -12.05, 7.07], [-8.09, -8.75, 8.02], [-8.09, -12.37, 9.06], [-6.07, -11.19, 9.33], [-6.07, -7.36, 10.7], [-6.07, -12.92, 11.01], [0.0, -9.84, 12.03], [-6.07, -6.77, 12.99], [-6.07, -12.41, 13.34], [-6.07, -8.49, 14.57], [0.0, -7.38, 14.92], [-0.0, -11.06, 15.88], [-6.07, -7.99, 16.85], [-0.0, -6.88, 17.2], [-6.07, -9.71, 18.43], [0.0, -8.6, 18.78], [-0.0, -12.27, 19.74], [-6.07, -9.21, 20.76], [-0.0, -8.03, 21.1], [-6.05, -10.89, 22.49], [-8.06, -9.72, 22.76], [-8.0, -13.38, 23.68], [-6.04, -10.11, 24.87], [-0.02, -9.02, 24.96], [-0.69, -3.35, 53.54], [-5.21, -3.34, 53.54], [-1.07, -1.1, 52.4], [-4.82, -1.09, 52.41], [-6.99, -6.24, 52.5], [-6.99, -4.01, 52.39], [-2.95, -3.47, 52.07], [-2.94, -6.33, 51.5], [-6.99, -3.06, 50.35], [-7.04, -0.27, 49.97], [-2.95, -0.6, 49.52], [-2.93, -2.83, 49.51], [-0.68, -4.15, 48.8], [-5.18, -4.14, 48.82], [-1.14, -6.67, 48.42], [-4.77, -6.69, 48.44], [-0.72, -3.32, 46.25], [-5.2, -3.29, 46.28], [-1.14, -0.78, 45.87], [-4.72, -0.78, 45.88], [-6.97, -6.2, 45.17], [-6.99, -3.98, 45.12], [-3.0, -3.63, 44.87], [-2.93, -6.36, 44.41], [-6.99, -3.0, 43.13], [-7.04, -0.26, 42.67], [-2.95, -0.6, 42.41], [-2.93, -2.83, 42.38], [-0.68, -4.15, 41.65], [-5.18, -4.14, 41.67], [-1.14, -6.67, 41.26], [-4.77, -6.69, 41.29], [-0.72, -3.32, 39.09], [-5.2, -3.29, 39.12], [-1.14, -0.78, 38.71], [-4.72, -0.78, 38.73], [-6.97, -6.2, 38.01], [-6.99, -3.98, 37.97], [-3.0, -3.63, 37.72], [-2.93, -6.36, 37.25], [-6.99, -3.0, 35.97], [-7.04, -0.26, 35.52], [-2.95, -0.6, 35.25], [-2.93, -2.83, 35.22], [-0.68, -4.15, 34.49], [-5.18, -4.14, 34.51], [-1.14, -6.67, 34.1], [-4.77, -6.69, 34.13], [-0.72, -3.32, 31.94], [-5.2, -3.29, 31.97], [-1.14, -0.78, 31.56], [-4.72, -0.78, 31.57], [-6.98, -6.21, 30.85], [-7.01, -4.0, 30.82], [-3.01, -3.54, 30.57], [-2.91, -6.27, 30.17], [-6.98, -2.99, 28.78], [-7.41, -0.15, 28.35], [-3.03, -0.45, 28.2], [-2.52, -2.64, 28.13], [-0.1, -4.4, 26.93], [-4.74, -4.01, 28.06], [-0.9, -6.83, 27.14], [-4.48, -6.33, 26.87], [-0.69, -10.09, 53.54], [-5.21, -10.08, 53.54], [-1.07, -7.84, 52.4], [-4.82, -7.84, 52.41], [-6.99, -12.98, 52.5], [-6.99, -10.76, 52.39], [-2.95, -10.21, 52.07], [-2.94, -13.08, 51.5], [-6.99, -9.81, 50.35], [-7.04, -7.02, 49.97], [-2.95, -7.35, 49.52], [-2.93, -9.58, 49.51], [-0.68, -10.89, 48.8], [-5.18, -10.89, 48.82], [-1.14, -13.41, 48.42], [-4.77, -13.43, 48.44], [-0.72, -10.06, 46.25], [-5.2, -10.03, 46.28], [-1.14, -7.52, 45.87], [-4.72, -7.52, 45.88], [-6.97, -12.94, 45.17], [-6.99, -10.72, 45.12], [-3.0, -10.37, 44.87], [-2.93, -13.11, 44.41], [-6.99, -9.74, 43.13], [-7.04, -7.0, 42.67], [-2.95, -7.35, 42.41], [-2.93, -9.57, 42.38], [-0.68, -10.89, 41.65], [-5.18, -10.89, 41.67], [-1.14, -13.41, 41.26], [-4.77, -13.43, 41.29], [-0.72, -10.06, 39.09], [-5.2, -10.03, 39.12], [-1.14, -7.52, 38.71], [-4.72, -7.52, 38.73], [-6.97, -12.94, 38.01], [-6.99, -10.72, 37.97], [-3.0, -10.37, 37.72], [-2.93, -13.11, 37.25], [-6.99, -9.74, 35.97], [-7.04, -7.0, 35.52], [-2.95, -7.35, 35.25], [-2.93, -9.57, 35.22], [-0.68, -10.89, 34.49], [-5.18, -10.89, 34.51], [-1.14, -13.41, 34.1], [-4.77, -13.43, 34.13], [-0.72, -10.06, 31.94], [-5.2, -10.03, 31.97], [-1.14, -7.52, 31.56], [-4.72, -7.52, 31.57], [-6.98, -12.96, 30.84], [-6.98, -10.74, 30.82], [-2.94, -10.25, 30.56], [-2.97, -13.0, 30.18], [-6.97, -9.74, 28.78], [-6.56, -6.88, 28.35], [-2.85, -7.18, 28.17], [-3.33, -9.37, 28.1], [-1.12, -10.75, 28.06], [-5.98, -11.26, 26.88], [-1.42, -13.08, 26.88], [-4.98, -0.14, 27.14]], "relaxed_positions_A": [[-6.07, -6.32, 6.94], [-4.05, -5.31, 7.07], [-6.07, -2.01, 8.02], [-6.07, -5.63, 9.06], [-4.05, -4.45, 9.33], [-4.05, -0.62, 10.7], [-4.05, -6.17, 11.01], [-6.07, -3.1, 12.03], [-4.05, -0.03, 12.99], [-4.05, -5.66, 13.34], [-4.05, -1.75, 14.57], [-6.07, -0.64, 14.92], [-6.07, -4.31, 15.88], [-4.05, -1.25, 16.85], [-6.07, -0.14, 17.2], [-4.05, -2.97, 18.43], [-6.07, -1.85, 18.78], [-6.07, -5.53, 19.74], [-4.04, -2.45, 20.72], [-6.05, -1.28, 21.03], [-4.03, -4.07, 22.44], [-6.07, -2.96, 22.67], [-6.17, -6.58, 23.67], [-4.04, -3.29, 24.64], [-6.02, -2.26, 24.83], [-2.02, -6.32, 6.94], [-8.09, -5.31, 7.07], [-2.02, -2.01, 8.02], [-2.02, -5.63, 9.06], [-8.09, -4.45, 9.33], [-0.0, -0.62, 10.7], [-8.09, -6.17, 11.01], [-2.02, -3.1, 12.03], [0.0, -0.03, 12.99], [0.0, -5.66, 13.34], [-8.09, -1.75, 14.57], [-2.02, -0.64, 14.92], [-2.02, -4.31, 15.88], [0.0, -1.25, 16.85], [-2.02, -0.14, 17.2], [-8.09, -2.97, 18.43], [-2.02, -1.85, 18.78], [-2.02, -5.53, 19.74], [0.01, -2.42, 20.72], [-2.03, -1.29, 21.01], [0.0, -4.06, 22.37], [-2.0, -2.94, 22.67], [-2.09, -6.63, 23.48], [0.01, -3.33, 24.72], [-2.03, -2.26, 24.85], [-4.05, -13.06, 6.94], [-2.02, -12.05, 7.07], [-4.05, -8.75, 8.02], [-4.04, -12.37, 9.06], [-2.02, -11.19, 9.33], [-2.02, -7.36, 10.7], [-2.02, -12.92, 11.01], [-4.05, -9.84, 12.03], [-2.02, -6.77, 12.99], [-2.02, -12.41, 13.34], [-2.02, -8.49, 14.57], [-4.05, -7.38, 14.92], [-4.05, -11.06, 15.88], [-2.02, -7.99, 16.85], [-4.05, -6.88, 17.2], [-2.02, -9.71, 18.43], [-4.05, -8.6, 18.78], [-4.05, -12.27, 19.74], [-2.03, -9.19, 20.72], [-4.03, -8.03, 21.01], [-2.02, -10.82, 22.43], [-4.06, -9.68, 22.67], [-3.95, -13.38, 23.47], [-2.01, -10.04, 24.62], [-4.02, -9.01, 24.85], [-8.09, -13.06, 6.94], [-6.07, -12.05, 7.07], [-8.09, -8.75, 8.02], [-8.09, -12.37, 9.06], [-6.07, -11.19, 9.33], [-6.07, -7.36, 10.7], [-6.07, -12.92, 11.01], [0.0, -9.84, 12.03], [-6.07, -6.77, 12.99], [-6.07, -12.41, 13.34], [-6.07, -8.49, 14.57], [0.0, -7.38, 14.92], [0.0, -11.06, 15.88], [-6.07, -7.99, 16.85], [0.0, -6.88, 17.2], [-6.07, -9.71, 18.43], [0.0, -8.6, 18.78], [0.0, -12.27, 19.74], [-6.07, -9.16, 20.72], [-0.02, -8.02, 21.03], [-6.06, -10.8, 22.36], [-8.07, -9.7, 22.66], [-7.96, -13.32, 23.65], [-6.07, -10.08, 24.72], [-0.03, -9.01, 24.83], [-0.72, -3.6, 53.38], [-5.23, -3.59, 53.37], [-1.09, -1.35, 52.24], [-4.84, -1.34, 52.24], [-7.01, -6.49, 52.33], [-7.02, -4.26, 52.22], [-2.98, -3.72, 51.91], [-2.97, -6.58, 51.34], [-7.01, -3.31, 50.18], [-7.06, -0.52, 49.81], [-2.97, -0.85, 49.36], [-2.96, -3.08, 49.34], [-0.71, -4.4, 48.64], [-5.21, -4.39, 48.65], [-1.17, -6.92, 48.25], [-4.8, -6.93, 48.28], [-0.75, -3.56, 46.08], [-5.22, -3.54, 46.11], [-1.16, -1.03, 45.7], [-4.74, -1.02, 45.72], [-7.0, -6.45, 45.0], [-7.02, -4.22, 44.96], [-3.03, -3.87, 44.71], [-2.96, -6.61, 44.24], [-7.02, -3.25, 42.96], [-7.07, -0.5, 42.51], [-2.98, -0.85, 42.24], [-2.95, -3.08, 42.21], [-0.71, -4.4, 41.48], [-5.21, -4.39, 41.5], [-1.17, -6.92, 41.09], [-4.8, -6.93, 41.12], [-0.75, -3.56, 38.93], [-5.22, -3.54, 38.96], [-1.16, -1.03, 38.55], [-4.74, -1.02, 38.56], [-7.0, -6.45, 37.85], [-7.02, -4.22, 37.8], [-3.03, -3.87, 37.55], [-2.96, -6.61, 37.08], [-7.02, -3.25, 35.8], [-7.07, -0.5, 35.35], [-2.98, -0.85, 35.09], [-2.95, -3.08, 35.06], [-0.71, -4.4, 34.33], [-5.21, -4.39, 34.34], [-1.17, -6.92, 33.94], [-4.8, -6.93, 33.97], [-0.75, -3.56, 31.77], [-5.22, -3.54, 31.8], [-1.16, -1.03, 31.39], [-4.74, -1.02, 31.41], [-7.0, -6.46, 30.82], [-7.03, -4.24, 30.63], [-3.04, -3.78, 30.41], [-2.94, -6.5, 30.07], [-7.21, -3.54, 28.54], [-7.76, -0.85, 28.52], [-3.16, -0.68, 28.06], [-2.59, -2.86, 27.97], [-0.18, -5.46, 25.4], [-4.81, -4.16, 27.83], [-0.73, -7.11, 27.31], [-4.5, -6.6, 26.81], [-0.72, -10.34, 53.38], [-5.23, -10.33, 53.37], [-1.09, -8.09, 52.24], [-4.84, -8.08, 52.24], [-7.01, -13.23, 52.33], [-7.02, -11.0, 52.22], [-2.98, -10.46, 51.91], [-2.97, -13.32, 51.34], [-7.01, -10.05, 50.18], [-7.06, -7.26, 49.81], [-2.97, -7.59, 49.36], [-2.96, -9.82, 49.34], [-0.71, -11.14, 48.64], [-5.21, -11.13, 48.65], [-1.17, -13.66, 48.25], [-4.8, -13.67, 48.28], [-0.75, -10.31, 46.08], [-5.22, -10.28, 46.11], [-1.16, -7.77, 45.7], [-4.74, -7.77, 45.72], [-7.0, -13.19, 45.0], [-7.02, -10.97, 44.96], [-3.03, -10.62, 44.71], [-2.96, -13.35, 44.24], [-7.02, -9.99, 42.96], [-7.07, -7.25, 42.51], [-2.98, -7.59, 42.24], [-2.95, -9.82, 42.21], [-0.71, -11.14, 41.48], [-5.21, -11.13, 41.5], [-1.17, -13.66, 41.09], [-4.8, -13.67, 41.12], [-0.75, -10.31, 38.93], [-5.22, -10.28, 38.96], [-1.16, -7.77, 38.55], [-4.74, -7.77, 38.56], [-7.0, -13.19, 37.85], [-7.02, -10.97, 37.8], [-3.03, -10.62, 37.55], [-2.96, -13.35, 37.08], [-7.02, -9.99, 35.8], [-7.07, -7.25, 35.35], [-2.98, -7.59, 35.09], [-2.95, -9.82, 35.06], [-0.71, -11.14, 34.33], [-5.21, -11.13, 34.34], [-1.17, -13.66, 33.94], [-4.8, -13.67, 33.97], [-0.75, -10.31, 31.77], [-5.22, -10.28, 31.8], [-1.16, -7.77, 31.39], [-4.74, -7.77, 31.41], [-7.0, -13.2, 30.81], [-7.01, -10.98, 30.63], [-2.96, -10.51, 30.41], [-2.98, -13.23, 30.07], [-6.82, -10.29, 28.54], [-6.3, -7.6, 28.53], [-2.81, -7.43, 28.05], [-3.35, -9.61, 27.96], [-1.13, -10.92, 27.87], [-5.89, -12.24, 25.39], [-1.47, -13.33, 26.79], [-5.23, -0.37, 27.31]], "largest_force_eV_per_A": 0.049}, "notes_on_the_results": {"warnings": ["The joined cell has rearranged, moving an atom of Ag in Ag₃PSe₄ by 2.2 Å, and another search could end elsewhere.", "The crystals have begun to react or mix, and the values include that. These atoms have lost at least half of their shortest bonds to their own crystal, and are bonded to the other: 2 Ag of Ag₃PSe₄ (from Se to O)."]}, "run_times": ["structure search with the learned potential PET-MAD and D3 (228 atoms): 544 s on 16 vCPUs (Intel Xeon).", "r²SCAN+rVV10 potentials and edges of a bulk crystal in our DFT code, 2 runs (5 to 16 atoms): 9 to 12 s each on 16 vCPUs (AMD EPYC, Intel Xeon).", "HSE06 band edges of a bulk crystal in our DFT code (5 atoms): 28 s on 16 vCPUs (AMD EPYC).", "HSE06 band edges of a bulk crystal in our DFT code (16 atoms): 16 s on 16 vCPUs (AMD EPYC).", "r²SCAN+rVV10 relaxation of a slab in our DFT code, 4 runs (100 to 228 atoms): 71 to 4,080 s each on 16 vCPUs (AMD EPYC, Intel Xeon).", "r²SCAN+rVV10 single point of a slab in our DFT code (228 atoms): 415 s on 60 vCPUs (AMD EPYC).", "r²SCAN+rVV10 single point of a slab in our DFT code, 2 runs (100 to 128 atoms): 58 to 241 s each on 16 vCPUs (AMD EPYC, Intel Xeon)."]}